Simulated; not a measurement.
{"title": "Diffusion of I through orthorhombic MoN, as an interstitial", "series": ["I in conducting nitrides, between the sites", "Light impurities in orthorhombic MoN, between the sites"], "method": "Plane-wave PAW DFT in VASP 6.6.1, in a neutral periodic cell of the ideal crystal, of fixed size, with no spin–orbit coupling. The supercells have no spin, though PBEsol tested the guest's main structures for a moment. The learned potentials PET-OMat-S 1.0 and PET-MAD-S 1.6 proposed structures and shaped the optimiser's steps, and give none of the values. r²SCAN relaxed them with quicker settings: a coarse 2×2×2 k-mesh, a smearing of 0.2 eV, a cutoff of 400 eV, and softer PAW datasets, some with fewer semicore shells. Those also gave the guest's force constants, by central differences with the host held still. Its final energies are single points at 500 eV, with the recommended or harder datasets, on a 6×6×5 mesh in the coarse mesh's density (Harris's energy), extrapolated from a smearing of 0.1 eV to none. For those each structure was given any symmetry that it had within 0.1 Å, and stretched to those datasets' lattice, which was relaxed at 800 eV. r²SCAN+rVV10, PBEsol and RPBE gave single points at those structures on the coarse mesh, stretched to each one's own lattice (for r²SCAN+rVV10 only to first order, by the pressure), and take r²SCAN's correction for the mesh and its force constants. Each relaxed its own gases and elements.", "search": "Between them the potentials found 80 forms and tried 335 paths. r²SCAN's runs on those that could matter numbered 148 for single points, 3 for relaxations and 8 for searches for saddles. Each new saddle that converged was followed down to its ends. Twenty random cases were searched again, harder and from another seed but with the same potentials. They gave no path that was over 0.02 eV (1%) lower. The guest may push out a host atom that stays near, but the crystal has no other defect. In a real film, grain boundaries are often much faster than the lattice.", "definitions": "A migration barrier is the highest saddle of the lowest path found on which the guest can travel without end in those directions, over its lowest form. Directions are on the conventional cell's three axes. The diffusivity is a lone interstitial's, from harmonic transition-state theory for each hop found, summed over the crystal's network of them. It counts only the guest's own vibrations, and leaves out the host's, tunnelling, recrossing, expansion, melting and changes of phase. The theory fails where a barrier is under a few kT, and an error of 0.1 eV is 0.75 decades at 400 °C. The activation energy and D₀ are those of the tangent to ln D against 1/kT. The permeability is the interstitials' steady flux times a film's thickness, with 1 bar of each named gas on one side and no guest on the other. It assumes a dilute solution, surfaces in equilibrium with the gases, and that no compound of the guest forms, so under a reactive gas it's only a coefficient, to be scaled down to the guest's real activity. A relaxation volume is the defect's swelling of the crystal at a fixed shape: the rise in the cell's pressure times its volume, over the bulk modulus for an even scaling of the perfect crystal. A free crystal's can differ much where the crystal is anisotropic or its atoms shift under pressure, and a small one even in sign. The strain energy is roughly what the even swelling would release, and hasn't been taken off.", "known_errors": "We found no sound measurement for this sort of guest and host, so these values are unchecked. In tests, a still finer mesh moved barriers by up to 0.04 eV (3%) in eight cases, harder datasets at 600 eV by up to 0.01 eV (1%) in six, and a self-consistent density by as much in five. The fine mesh's own correction can be 0.2 eV (about 10%), so the path that the coarse one chose may not be quite the lowest. The cell's size wasn't tested. Relaxation volumes come from the coarse mesh, and were up to 12% off for five interstitials, and probably about 20% for copper's vacancy, though one doubtful test gave 50%. A hop that seemed to lie well under the highest had only one single point, which can miss its top.", "doubts": ["Some of these results are doubtful; see the notes after them."], "host": {"name": "orthorhombic MoN", "structure": "MnP type, a distortion of the NiAs stacking, as a model of the hexagonal δ phase, which is unstable at 0 K in r²SCAN", "space_group": "Pnma (62)", "r²SCAN lattice constants, Å": [5.625, 2.857, 5.024], "r²SCAN bulk modulus, under a uniform stretch with no relaxation, GPa": 370, "supercell": "96 sites, about 10 Å or more from their images", "formation energy, eV per atom": {"r²SCAN": -0.5, "r²SCAN+rVV10": -0.58, "PBEsol": -0.61, "RPBE": -0.23}, "r²SCAN mean Bader charges, e": {"Mo": 1.46, "N": -1.46}}, "traps": "In r²SCAN, the Mo vacancy binds this guest by 4.42 eV. In r²SCAN, the N vacancy binds this guest by 4.05 eV. With vacancies in equilibrium, r²SCAN has at most about 10^-26 of the guests as interstitials at 400 °C. So a measured diffusivity would be that much lower, unless the guest moves faster with vacancies, which wasn't calculated. Such traps lower the effective diffusivity, but not the steady permeation by interstitials.", "values": {"migration barrier along [0 1 0], eV": {"static": {"r²SCAN": 4.34, "r²SCAN+rVV10": 4.47, "PBEsol": 4.99, "RPBE": 4.13}, "with zero-point energies": {"r²SCAN": 4.33, "r²SCAN+rVV10": 4.46, "PBEsol": 4.98, "RPBE": 4.11}}, "migration barrier within the (1 0 0) plane, eV": {"static": {"r²SCAN": 5.0, "r²SCAN+rVV10": 5.12, "PBEsol": 5.27, "RPBE": 4.62}, "with zero-point energies": {"r²SCAN": 4.99, "r²SCAN+rVV10": 5.1, "PBEsol": 5.26, "RPBE": 4.61}}, "migration barrier in all three dimensions, eV": {"static": {"r²SCAN": 5.09, "r²SCAN+rVV10": 5.2, "PBEsol": 5.35, "RPBE": 4.7}, "with zero-point energies": {"r²SCAN": 5.07, "r²SCAN+rVV10": 5.18, "PBEsol": 5.34, "RPBE": 4.69}}, "agreement": "r²SCAN, r²SCAN+rVV10, PBEsol and RPBE put the lowest static barrier from 4.13 to 4.99 eV, a spread of 20% of r²SCAN's value.", "diffusivity in the fastest direction": {"direction, in r²SCAN at 400 °C": "along [0 1 0]", "log₁₀ D, with D in m²/s": {"100 °C": {"r²SCAN": -65.8, "r²SCAN+rVV10": -67.4, "PBEsol": -74.3, "RPBE": -62.6}, "400 °C": {"r²SCAN": -39.7, "r²SCAN+rVV10": -40.6, "PBEsol": -44.3, "RPBE": -37.8}, "800 °C": {"r²SCAN": -27.6, "r²SCAN+rVV10": -28.2, "PBEsol": -30.3, "RPBE": -26.3}}, "activation energy at 400 °C, eV": {"r²SCAN": 4.33, "r²SCAN+rVV10": 4.45, "PBEsol": 4.99, "RPBE": 4.12}, "log₁₀ D₀ at 400 °C, with D₀ in m²/s": {"r²SCAN": -7.3, "r²SCAN+rVV10": -7.3, "PBEsol": -6.9, "RPBE": -7.0}}, "diffusivity in the slowest direction": {"direction, in r²SCAN at 400 °C": "along [1 0 0]", "log₁₀ D, with D in m²/s": {"100 °C": {"r²SCAN": -75.2, "r²SCAN+rVV10": -76.6, "PBEsol": -78.5, "RPBE": -69.7}, "400 °C": {"r²SCAN": -44.6, "r²SCAN+rVV10": -45.4, "PBEsol": -46.4, "RPBE": -41.5}, "800 °C": {"r²SCAN": -30.5, "r²SCAN+rVV10": -31.0, "PBEsol": -31.5, "RPBE": -28.5}}, "activation energy at 400 °C, eV": {"r²SCAN": 5.06, "r²SCAN+rVV10": 5.17, "PBEsol": 5.33, "RPBE": 4.68}, "log₁₀ D₀ at 400 °C, with D₀ in m²/s": {"r²SCAN": -6.7, "r²SCAN+rVV10": -6.7, "PBEsol": -6.4, "RPBE": -6.4}}, "log₁₀ of the permeability in the fastest direction, in atoms m⁻¹ s⁻¹": {"under I₂": {"100 °C": {"r²SCAN": -201.3, "r²SCAN+rVV10": -201.9, "PBEsol": -206.1, "RPBE": -193.4}, "400 °C": {"r²SCAN": -104.2, "r²SCAN+rVV10": -104.5, "PBEsol": -106.9, "RPBE": -99.8}, "800 °C": {"r²SCAN": -59.1, "r²SCAN+rVV10": -59.3, "PBEsol": -60.8, "RPBE": -56.4}}, "under HI and H₂": {"100 °C": {"r²SCAN": -202.9, "r²SCAN+rVV10": -203.4, "PBEsol": -207.9, "RPBE": -194.6}, "400 °C": {"r²SCAN": -105.3, "r²SCAN+rVV10": -105.6, "PBEsol": -108.1, "RPBE": -100.7}, "800 °C": {"r²SCAN": -60.0, "r²SCAN+rVV10": -60.1, "PBEsol": -61.7, "RPBE": -57.1}}}}, "the lowest form, in r²SCAN": {"form": "The guest is on a site of N, 0.04 Å from its centre. Site with no atom of its own within 0.7 Å: N (3.4 Å from the guest). An atom of N (2.7 Å from the guest) lies off the sites, or shares one. An atom of N (3.9 Å from the guest) lies off the sites, or shares one.", "guest's nearest atoms' distances, Å": {"Mo": [2.47, 2.48, 2.48, 2.52, 2.53, 2.53], "N": [2.75, 2.86, 2.9, 2.95, 2.96, 2.96, 3.03, 3.09, 3.14]}, "guest's Bader charge, e": -0.28, "guest's Bader volume, Å³": 17.5, "quanta of the guest's vibrations, meV": [30, 31, 32], "relaxation volume, Å³": 29.8, "strain energy of the fixed cell, eV": 1.06, "atoms around the guest (x y z from it, Å)": "Mo -1.40 1.71 -1.11; Mo -1.39 -0.05 2.05; Mo -1.43 -1.68 -1.14; Mo 1.64 1.68 -0.92; Mo 1.54 -1.65 -1.15; Mo 1.60 0.23 1.94; N 2.25 -1.37 0.78; N 0.02 -2.86 -0.03; N 0.02 2.90 0.00; N 0.17 1.47 -2.55; N 0.19 -1.42 2.59; N 0.10 1.48 2.56; N 0.07 -1.46 -2.65; N -2.62 -1.43 0.79; N -2.64 1.47 0.86; N -2.76 0.03 -1.76; N 2.86 0.01 -1.73; N 3.03 1.42 0.78"}, "the highest saddle for travel along [0 1 0], in r²SCAN": {"on a hop in which": "an atom of N moves 1.82 Å, an atom of Mo moves 1.32 Å and the guest moves 1.15 Å", "form": "The guest lies 0.95 Å from the nearest site, which is one of N. Sites with no atom of their own within 0.7 Å: N (0.9 Å from the guest), Mo (1.3 Å from the guest). An atom of N (2.5 Å from the guest) lies off the sites, or shares one. An atom of Mo (2.5 Å from the guest) lies off the sites, or shares one.", "guest's nearest atoms' distances, Å": {"N": [2.46, 2.53, 2.69, 2.72, 2.85, 3.06, 3.11], "Mo": [2.47, 2.49, 2.51, 2.53, 3.13, 3.19]}, "guest's Bader charge, e": -0.02, "guest's Bader volume, Å³": 17.9, "quanta of the guest's vibrations, meV": [23, 31, 32], "relaxation volume, Å³": 38.2, "strain energy of the fixed cell, eV": 1.74, "atoms around the guest (x y z from it, Å)": "N -1.99 1.28 -0.69; Mo 1.34 -1.05 1.79; Mo 0.71 0.59 -2.31; Mo -2.26 -1.01 0.43; Mo 0.77 2.26 0.83; N -0.77 -2.38 -0.38; N -0.71 -0.88 2.44; N 2.19 -0.88 -1.37; N 2.28 0.78 1.52; N 2.00 2.04 -1.09; N -0.79 -0.90 -2.87; Mo -2.22 0.35 -2.19; Mo 0.65 -2.33 -2.09; Mo -2.15 2.25 0.80; N -0.82 2.08 2.32; Mo 0.59 0.87 3.24; N -0.59 3.41 -0.27"}, "the highest saddle for travel in all three dimensions, in r²SCAN": {"on a hop in which": "an atom of N moves 2.07 Å, an atom of Mo moves 1.71 Å and the guest moves 1.61 Å", "form": "The guest is on a site of N, 0.66 Å from its centre. Site with no atom of its own within 0.7 Å: Mo (1.5 Å from the guest). An atom of N (2.3 Å from the guest) lies off the sites, or shares one. An atom of Mo (2.4 Å from the guest) lies off the sites, or shares one.", "guest's nearest atoms' distances, Å": {"N": [2.34, 2.59, 2.72, 2.94, 2.94], "Mo": [2.42, 2.43, 2.46, 2.49, 2.88, 2.92]}, "guest's Bader charge, e": -0.07, "guest's Bader volume, Å³": 17.4, "quanta of the guest's vibrations across the path, meV": [29, 35], "relaxation volume, Å³": 36.9, "strain energy of the fixed cell, eV": 1.63, "atoms around the guest (x y z from it, Å)": "N -1.70 0.10 -1.61; Mo 1.61 0.90 1.57; Mo 1.11 -1.63 -1.42; Mo -1.89 0.18 1.57; Mo 1.14 1.81 -1.27; N -0.46 -1.37 2.14; N -0.35 1.61 2.17; Mo -1.78 -1.71 -1.49; Mo -1.75 1.91 -1.35; N -0.47 -2.87 -0.44; N 2.57 -1.40 0.28; N -0.45 3.08 -0.39; Mo 1.06 -2.81 1.10; N 2.37 0.12 -2.15; N 2.85 1.63 0.23; N -0.30 -1.41 -3.04; N -0.26 1.67 -2.91; N -3.07 -1.33 0.40"}, "path": {"about": "These hops can be repeated without end, with any steps between forms that differ by under 0.35 Å, which are taken to have no barrier and aren't listed. Energies here are r²SCAN's with the quicker settings, which can be 0.1 eV or more off, over form A, which is the lowest. A form with no energy wasn't fully relaxed in DFT, and its shape may be a learned potential's.", "forms": {"A": {"energy, eV": 0.0, "form": "The guest is on a site of N, 0.04 Å from its centre. Site with no atom of its own within 0.7 Å: N (3.4 Å from the guest). An atom of N (2.7 Å from the guest) lies off the sites, or shares one. An atom of N (3.9 Å from the guest) lies off the sites, or shares one.", "guest's nearest atoms' distances, Å": {"Mo": [2.47, 2.48, 2.48, 2.52, 2.53, 2.53], "N": [2.75, 2.86, 2.9, 2.95, 2.96, 2.96, 3.03, 3.09, 3.14]}}, "B": {"energy, eV": -0.02, "form": "The guest is on a site of N, 0.15 Å from its centre. Site with no atom of its own within 0.7 Å: N (2.8 Å from the guest). An atom of N (2.8 Å from the guest) lies off the sites, or shares one. An atom of N (2.9 Å from the guest) lies off the sites, or shares one.", "guest's nearest atoms' distances, Å": {"Mo": [2.47, 2.49, 2.49, 2.49, 2.53, 2.54], "N": [2.84, 2.86, 2.87, 2.88, 2.93, 3.03, 3.04, 3.05, 3.11]}}, "C": {"energy, eV": null, "form": "The guest lies 1.09 Å from the nearest site, which is one of Mo. Sites with no atom of their own within 0.7 Å: Mo (1.1 Å from the guest), N (1.2 Å from the guest). An atom of N (2.2 Å from the guest) lies off the sites, or shares one. An atom of Mo (2.5 Å from the guest) lies off the sites, or shares one.", "guest's nearest atoms' distances, Å": {"N": [2.23, 2.51, 2.58, 2.67, 2.76], "Mo": [2.48, 2.49, 2.55, 2.59]}}, "D": {"energy, eV": null, "form": "The guest lies 0.77 Å from the nearest site, which is one of Mo. Sites with no atom of their own within 0.7 Å: Mo (0.8 Å from the guest), N (1.5 Å from the guest). An atom of N (2.3 Å from the guest) lies off the sites, or shares one. An atom of Mo (2.5 Å from the guest) lies off the sites, or shares one.", "guest's nearest atoms' distances, Å": {"N": [2.29, 2.46, 2.52, 2.65, 2.71], "Mo": [2.5, 2.59, 2.6, 2.62]}}, "E": {"energy, eV": null, "form": "The guest lies 0.8 Å from the nearest site, which is one of Mo. Sites with no atom of their own within 0.7 Å: Mo (0.8 Å from the guest), N (1.4 Å from the guest). An atom of N (2.3 Å from the guest) lies off the sites, or shares one. An atom of Mo (2.5 Å from the guest) lies off the sites, or shares one.", "guest's nearest atoms' distances, Å": {"N": [2.32, 2.48, 2.59, 2.66, 2.72], "Mo": [2.51, 2.58, 2.59, 2.62]}}, "F": {"energy, eV": null, "form": "The guest is on a site of Mo, 0.52 Å from its centre. An atom of Mo (2.5 Å from the guest) lies off the sites, or shares one.", "guest's nearest atoms' distances, Å": {"N": [2.23, 2.38, 2.49, 2.61, 2.72], "Mo": [2.45, 2.58, 2.7, 2.75]}}, "G": {"energy, eV": null, "form": "The guest is on a site of N, 0.23 Å from its centre. Site with no atom of its own within 0.7 Å: N (3.2 Å from the guest). An atom of N (3.2 Å from the guest) lies off the sites, or shares one. An atom of N (3.3 Å from the guest) lies off the sites, or shares one.", "guest's nearest atoms' distances, Å": {"Mo": [2.47, 2.47, 2.49, 2.5, 2.52, 2.56], "N": [2.85, 2.85, 2.95, 2.98, 3.01, 3.05]}}}, "hops": [{"from": "B", "to": "A", "in which": "an atom of N moves 2.2 Å", "top, eV": 3.53}, {"from": "A", "to": "C", "in which": "an atom of N moves 1.82 Å, an atom of Mo moves 1.32 Å and the guest moves 1.15 Å", "top, eV": 4.24}, {"from": "C", "to": "D", "top, eV": null, "note": "No saddle was shown to join these forms. The path is a learned potential's or a straight one, which DFT checked only by single points."}, {"from": "E", "to": "F", "top, eV": null, "note": "No saddle was shown to join these forms. The path is a learned potential's or a straight one, which DFT checked only by single points."}, {"from": "F", "to": "E", "top, eV": null, "note": "No saddle was shown to join these forms. The path is a learned potential's or a straight one, which DFT checked only by single points."}, {"from": "D", "to": "C", "top, eV": null, "note": "No saddle was shown to join these forms. The path is a learned potential's or a straight one, which DFT checked only by single points."}, {"from": "C", "to": "A", "in which": "an atom of N moves 1.82 Å, an atom of Mo moves 1.32 Å and the guest moves 1.15 Å", "top, eV": 4.24}, {"from": "A", "to": "G", "top, eV": null, "note": "No saddle was shown to join these forms. The path is a learned potential's or a straight one, which DFT checked only by single points."}, {"from": "G", "to": "G", "in which": "an atom of N moves 2.46 Å", "top, eV": 3.65}, {"from": "G", "to": "A", "top, eV": null, "note": "No saddle was shown to join these forms. The path is a learned potential's or a straight one, which DFT checked only by single points."}, {"from": "A", "to": "B", "in which": "an atom of N moves 2.2 Å", "top, eV": 3.53}]}, "notes_on_the_results": {"doubts": ["The fixed cell holds 1.06 eV of strain with the lowest interstitial, and in a larger one its energy would probably be lower by half of that or more.", "The fixed cell holds 1.74 eV of strain with the highest saddle, and in a larger one its energy would probably be lower by half of that or more.", "The fixed cell holds 1.63 eV of strain with the highest saddle of a further direction, and in a larger one its energy would probably be lower by half of that or more.", "The hop that limits travel within the (1 0 0) plane has no final energy, so that barrier is rougher.", "At a limiting saddle it's mostly the host's atoms that move, so its prefactor assumes a quantum of 20 meV for them.", "The barrier of a further direction rests on a hop that DFT checked only by single points, as no descent from a saddle confirmed it. No path was found without that hop.", "A hop for a further direction lies only a little under the highest by a single point, and its saddle wasn't converged, so that barrier might be higher.", "So high a barrier has many rival paths, and may be too high."]}, "run_times": ["a perfect crystal, relaxed in r²SCAN in VASP, 3 runs (1 to 8 atoms): 80 to 1,858 s each on 32 vCPUs (AMD EPYC).", "a perfect crystal, relaxed in PBEsol in VASP, 2 runs (1 to 8 atoms): 40 to 996 s each on 32 vCPUs (AMD EPYC).", "a perfect crystal, relaxed in RPBE in VASP, 2 runs (1 to 8 atoms): 49 to 1,323 s each on 32 vCPUs (AMD EPYC).", "a perfect crystal, relaxed in r²SCAN+rVV10 in VASP, 2 runs (1 to 8 atoms): 50 to 1,572 s each on 32 vCPUs (AMD EPYC).", "a reference gas, relaxed in r²SCAN in VASP, with its vibrations, 4 runs (2 atoms): 191 to 381 s each on 16 vCPUs (AMD EPYC, Intel Xeon).", "a reference gas, relaxed in PBEsol in VASP, with its vibrations, 4 runs (2 atoms): 65 to 195 s each on 16 vCPUs (AMD EPYC).", "a reference gas, relaxed in RPBE in VASP, with its vibrations, 4 runs (2 atoms): 65 to 185 s each on 16 vCPUs (AMD EPYC).", "a reference gas, relaxed in r²SCAN+rVV10 in VASP, with its vibrations, 4 runs (2 atoms): 435 to 1,448 s each on 16 vCPUs (AMD EPYC, Intel Xeon).", "single points in r²SCAN and r²SCAN+rVV10 in VASP, with Bader charges by critic2, and r²SCAN's levels on the fine mesh, 7 runs (96 to 97 atoms): 3,830 to 6,713 s each on 32 vCPUs (AMD EPYC, Intel Xeon).", "a PBEsol single point in VASP, on the coarse mesh, 7 runs (96 to 97 atoms): 375 to 1,183 s each on 16 vCPUs (AMD EPYC, Intel Xeon).", "a RPBE single point in VASP, on the coarse mesh, 7 runs (96 to 97 atoms): 532 to 665 s each on 16 vCPUs (AMD EPYC, Intel Xeon).", "a search for forms and paths with the learned potential PET-OMat-S 1.0, which only proposes structures (97 atoms): 3,325 s on 8 vCPUs (AMD EPYC).", "a search for forms and paths with the learned potential PET-MAD-S 1.6, which only proposes structures (97 atoms): 3,374 s on 8 vCPUs (AMD EPYC).", "the choice of the next runs, with any further paths from the learned potential PET-OMat-S 1.0, 19 runs: 3 to 224 s each on 4 vCPUs (AMD EPYC, Intel Xeon).", "a r²SCAN single point in VASP, to screen a proposed structure, 148 runs (97 atoms): 336 to 1,269 s each on 16 vCPUs (AMD EPYC, Intel Xeon).", "a r²SCAN relaxation in VASP, with the guest's force constants, 3 runs (97 atoms): 2,221 to 2,861 s each on 32 vCPUs (AMD EPYC).", "a r²SCAN search for a saddle in VASP, with the guest's force constants and a descent to its ends, 7 runs (97 atoms): 3,331 to 8,508 s each on 32 vCPUs (AMD EPYC, Intel Xeon).", "a r²SCAN search for a saddle in VASP, from an elastic band, with the guest's force constants and a descent to its ends (97 atoms): 33,179 s on 32 vCPUs (Intel Xeon).", "PBEsol single points in VASP, with and without spin, 2 runs (97 atoms): 832 to 1,120 s each on 16 vCPUs (Intel Xeon)."]}